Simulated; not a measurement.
{"formula": "Ba8As5Te", "space_group": "I-4", "property": "plasma frequency and Fermi velocity", "method": {"name": "r²SCAN+rVV10", "program": "The DFT code and BoltzTraP2 26.3.1", "known_error": "In our tests on 28 metals, its plasma frequencies missed the measured ones by 13% in the median and were mostly too high, most of all in the magnets Fe and FeSn, at 1.7 and 2.6 times the measured."}, "notes": ["BoltzTraP2 interpolated the bands from 168 irreducible k-points. The sums over the Fermi surface are at 300 K, without spin–orbit coupling. The plasma frequency is Drude's, unscreened. All electrons are taken to have one mean free path λ, which isn't calculated. Correlations that make electrons heavier are left out."], "values": {"plasma_frequency_eV": 1.19, "rms_fermi_velocity_1e5_m_per_s": 1.43, "resistivity_times_mean_free_path_1e-16_ohm_m2": 59.0, "lowest_plasma_frequency_eV": 1.15, "highest_plasma_frequency_eV": 1.25, "resistivity_times_mean_free_path_along_best_axis_1e-16_ohm_m2": 50.4, "resistivity_times_mean_free_path_along_worst_axis_1e-16_ohm_m2": 64.5}, "structure": {"cell": {"a": 10.023, "c": 9.965}, "sites": [["Ba", "8g", 0.0688, 0.3157, 0.9397], ["Ba", "8g", 0.0743, 0.1706, 0.3074], ["As", "2a", 0, 0, 0], ["As", "8g", 0.1281, 0.2479, 0.6233], ["Te", "2c", 0, 0.5, 0.25]], "relaxed_in": "r²SCAN+rVV10", "starting_structure": "a guess, made by putting other elements into another crystal's structure, and relaxing or resizing it with learned potentials"}, "ground_state": {"method": "r²SCAN+rVV10", "program": "dft", "energy_above_hull_meV_per_atom": 1, "magnetic_order": "none"}, "notes_on_the_results": {"notes": ["The plasma frequency is 1.15 eV in the ab plane and 1.25 along c, with a root mean square of 1.19. On their own k-mesh, these sums have 0.93 states per eV and atom at the Fermi level.", "The resistivity times λ is 64.5 × 10⁻¹⁶ Ω m² in the ab plane and 50.4 along c, with a harmonic mean of 59.0.", "The remaining notes are on the crystal's structure and ground state.", "The ground state's Fermi level lies about 0.2 eV below a gap of about 1.4 eV, with 1 hole between them for every 14 atoms."]}, "run_times": {"this_property": ["r²SCAN+rVV10 single point with band energies, 5 runs (14 atoms, 96 k-points): from 17 s (bands at 32 k-points) to 82 s (bands at 320 k-points) on 16 vCPUs (AMD EPYC), summing to 4.2 min.", "BoltzTraP2, band interpolation and Boltzmann transport, 3 runs (14 atoms, 7 bands): from 3 s (32 irreducible k-points) to 3 s (168 irreducible k-points) on 4 vCPUs (Intel Xeon), summing to 9 s.", "Together these used 68 vCPU-minutes."]}}